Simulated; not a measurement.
{"material": "Cmcm CrB(010) on F-43m AlSb(100)", "family": "metals on semiconductors and insulators", "design": {"substrate": "AlSb", "film": "CrB", "fit": 1}, "method": "One abrupt interface between two stoichiometric slabs in vacuum, at 0 K, with the film strained to the substrate. Indices are on the axes of each space group's standard setting. Each crystal was relaxed beforehand in r²SCAN+rVV10 in VASP. The learned potential PET-MAD ranked its faces and endings, and with D3 chose the arrangement, and but for magnetic metals and some other magnets set the film's thinning and inner displacements and each slab's far face, which DFT holds as they are. r²SCAN+rVV10 in our DFT code (PAW, 480 eV, dipole correction) relaxed up to 6 Å on each side of the interface, and the same atoms of each slab alone, for up to three pairs of endings. The values are those of the pair with the highest work of separation less the cost of its two cuts, which is the potential's less what the bare slabs gain in DFT. Band edges are those of the unstrained bulk crystals in HSE06, plus any spin–orbit shift from r²SCAN in VASP, lined up by the atoms' potentials in each slab's middle, and followed to the interface along any field there.", "check_against_measurements": {"summary": "The barriers were compared with published measurements on 249 pairs, whatever face was measured and with a pair's two barriers related by its measured gap, and were 0.45 eV off for electrons and 0.53 for holes (root mean square), with the largest misses on wide gaps. Their differences between two substrates under one metal beat predicting none, though for electrons only narrowly without the gaps of over 5 eV, but those between two metals on one substrate didn't: they were 0.44 eV off against 0.38, though 70% of those measured at 0.2 eV or more had the right sign. The works were compared with those of 62 pairs, mostly from liquid drops on ceramics or glass and then raised by 28% (the median by which the solid metals' calculated surface energies exceed their liquids' measured surface tensions), and were 0.76 J/m² too high on average, most of all on nitrides, SiC and diamond, and their differences were worse than predicting none (1.04 against 0.54 J/m²). The dipole is unchecked. Where two metals' barriers were calculated to differ by 0.65 eV or more, the measured difference was typically a third of that, so a ranking of metals is the calculation's, and may not hold in real contacts. The 25 electron barriers that were calculated at 0.6 eV or less, with 1.5 eV or more for holes, were 0.5 eV too low on average. About a fifth of the library was added after this comparison: most of its magnets, ordered alloys and semimetals, every crystal of over 24 atoms, and those with Pr, Nd or a noble gas. Eleven electron barriers with those metals, seven of them Cr's, were then 0.77 eV off, or 0.43 without Cr on BN, which was 2.2 eV too low. Three more were stopped unfinished.", "properties": {"electron barrier": {"bar": "missed, with an error in a change of substrate of 0.63 eV, against a bar of 0.40 and 1.31 for predicting no change", "least_change_taken_as_resolved": "0.65 eV"}, "hole barrier": {"bar": "missed, with an error in a change of substrate of 0.80 eV, against a bar of 0.40 and 1.71 for predicting no change", "least_change_taken_as_resolved": "0.8 eV"}}, "failed": {"a barrier's change between two metals on one substrate": "an error of 0.44 eV, against a bar of 0.40 and 0.38 for predicting no change", "work of separation": "an error in a change of 1.04 J/m², against a bar of 0.45 and 0.54 for predicting no change"}}, "known_limit": "Against measurements of liquid metals on crystals with a gap, this method's works of separation did worse than predicting no change. They are those of ideal, clean faces, and can be many times the measured ones, above all on diamond, SiC and nitrides. Our DFT code often warns that a k-mesh, which is shifted off Γ, lacks the crystal's symmetry. For 107 bulk crystals with that warning, the HSE06 gaps were within 0.1 eV of VASP's. Its effect on the slabs is untested.", "warnings": ["Nothing tests how far the two crystals would react in time, or whether this interface could be grown. Other faces, endings or oxygen contents can give very different values."], "caution": "Some of these results are doubtful; see the notes after them.", "substrate": {"formula": "AlSb", "space_group": "F-43m", "lattice_lengths_A": [6.165, 6.165, 6.165], "face": "(100)", "cells_in_the_ending": 2, "outer_planes_before_relaxing": "Sb, Al₂ at 1.5 Å", "on_the_relaxed_bare_face": "each element's outermost atom lies at a depth of 0.0 Å for Sb and 2.0 Å for Al", "hse06_gap_eV": 1.55, "r2scan_rvv10_gap_without_spin_orbit_coupling_eV": 1.45, "spin_orbit_coupling_included": true, "bare_ionisation_energy_eV": 5.66, "bare_electron_affinity_eV": 4.11}, "film": {"formula": "CrB", "space_group": "Cmcm", "lattice_lengths_A": [2.905, 7.79, 2.899], "face": "(010)", "cells_in_the_ending": 1, "outer_planes_before_relaxing": "Cr, B at 0.6 Å, B at 1.6 Å, Cr at 2.3 Å", "on_the_relaxed_bare_face": "each element's outermost atom lies at a depth of 0.0 Å for Cr and 0.4 Å for B", "note": "The lattice lengths are the unstrained crystal's, and the bare levels the strained film's.", "bare_work_function_eV": 4.25}, "fit": "9 cells of CrB(010) on 4 of AlSb(100), with [100] along [01-1], in 76.0 Å² and 172 atoms; the film is strained by +0.3% and +0.1% in the plane and +0.1% along its normal", "values": {"electron_barrier_eV": 0.85, "hole_barrier_eV": 0.71, "work_of_separation_J_per_m2": 2.97, "shortest_distance_across_A": 2.21, "interface_dipole_eV": -0.71}, "standard_errors": {"work_of_separation_J_per_m2": 0.17, "electron_barrier_eV": 0.08, "hole_barrier_eV": 0.08, "interface_dipole_eV": 0.22}, "definitions": {"electron_barrier_eV": "The substrate's conduction edge less the Fermi level.", "hole_barrier_eV": "The Fermi level less the substrate's valence edge.", "work_of_separation_J_per_m2": "The energy to part the interface into two relaxed slabs, with the film still strained.", "shortest_distance_across_A": "The shortest distance between an atom of the substrate and one of the film.", "interface_dipole_eV": "How far joining raises the film's levels against the substrate's, from where a common vacuum level puts them.", "standard_errors": "Rough allowances for tied endings, a field in a slab, charge in r²SCAN's bands or a semimetal's gap on the k-mesh. They aren't statistical, and leave out the method's own error."}, "search": ["the learned potential PET-MAD, with D3's dispersion, relaxed 64 placings of 4 pairs of endings, and has a work of separation of 3.07 J/m² for this one", "AlSb(100) is made neutral by a partly filled outer plane, and ends, before relaxing and in 2 cells of its face, in Sb, Al₂ at 1.5 Å", "CrB ends, before relaxing and in one cell of its face, in Cr, B at 0.6 Å, B at 1.6 Å, Cr at 2.3 Å"], "other_endings": ["in the same DFT with AlSb ending in Al, Sb₂ at 1.5 Å, which ranks 0.01 J/m² behind: electron barrier 1.02 eV, hole barrier 0.54 eV, dipole −0.28 eV and work of separation 2.63 J/m², with a bare ionisation energy of 5.07 eV for AlSb and B–Al nearest across (its joined cell's furthest atom, of Sb, moved 2.03 Å; less sure, for a rearranged joined cell and a rearranged bare slab)", "in the same DFT with CrB ending in B, Cr at 0.6 Å, Cr at 2.3 Å, B at 2.9 Å, which ranks 0.48 J/m² behind: electron barrier 1.19 eV, hole barrier 0.36 eV, dipole −0.28 eV and work of separation 2.31 J/m², with a bare work function of 5.02 eV for CrB and B–Al nearest across (its joined cell's furthest atom, of Sb, moved 1.47 Å; less sure, for a field in a slab, states deep in a bare slab's gap and a rearranged joined cell)", "another pair of endings ties with the first, in this ranking or in the potential's alone, so its values could have come first"], "bonding": "shortest distance across 2.21 Å (B–Al, the film's atom first); contacts within 1.17 times their covalent radii and 0.7 Å of both atoms' shortest: B–Al 5.3 per nm² at 2.21–2.25 Å, B–Sb 2.6 per nm² at 2.48–2.49 Å, Cr–Al 21.0 per nm² at 2.54–2.72 Å, Cr–Sb 18.4 per nm² at 2.68–2.90 Å", "structure": {"cell_A": [[0.0, 8.719, 0.0], [-8.719, 0.0, 0.0], [0.0, 0.0, 50.4]], "symbols": "Sb Al Al Sb Sb Al Al Sb Sb Al Al Sb Sb Al Al Sb Sb Al Al Sb Sb Al Al Sb Sb Al Al Sb Sb Al Al Sb Sb Al Al Sb Sb Al Al Sb Sb Al Al Sb Sb Al Al Sb Sb Al Al Sb Sb Al Al Sb Sb Al Al Sb Sb Al Al Sb Cr B B Cr Cr B B Cr Cr B B Cr Cr B B Cr Cr B B Cr Cr B B Cr Cr B B Cr Cr B B Cr Cr B B Cr Cr B B Cr Cr B B Cr Cr B B Cr Cr B B Cr Cr B B Cr Cr B B Cr Cr B B Cr Cr B B Cr Cr B B Cr Cr B B Cr Cr B B Cr Cr B B Cr Cr B B Cr Cr B B Cr Cr B B Cr Cr B B Cr Cr B B Cr Cr B B Cr", "substrate_atoms": 64, "positions_from_the_learned_potential_A": [[-6.63, 4.36, 7.61], [-6.53, 2.81, 9.62], [-2.16, 1.56, 9.62], [-8.71, 2.18, 11.02], [-8.7, 6.56, 11.01], [-8.7, 0.01, 12.57], [-0.02, 4.37, 12.56], [-6.54, 4.36, 14.1], [-2.18, 4.36, 14.1], [-6.54, 2.18, 15.64], [-2.18, 2.18, 15.64], [-8.72, 2.18, 17.18], [-8.72, 6.54, 17.18], [-8.72, 0.0, 18.73], [-8.72, 4.36, 18.73], [-6.54, 4.36, 20.27], [-2.18, 4.36, 20.27], [-6.54, 2.18, 21.81], [-2.18, 2.18, 21.81], [-8.72, 2.18, 23.35], [-8.72, 6.54, 23.35], [-8.72, 0.0, 24.89], [-0.0, 4.36, 24.89], [-6.54, 4.36, 26.43], [-2.18, 4.36, 26.43], [-6.3, 2.17, 28.05], [-2.31, 2.18, 28.4], [-0.62, 2.23, 30.91], [-0.09, 6.53, 29.14], [-0.61, 7.98, 31.33], [-0.48, 5.19, 31.35], [-3.44, 5.1, 31.09], [-2.28, 0.0, 7.61], [-2.17, 7.17, 9.62], [-6.52, 5.92, 9.62], [-4.35, 6.54, 11.02], [-4.34, 2.2, 11.01], [-4.34, 4.37, 12.57], [-4.38, 0.01, 12.56], [-2.18, 0.0, 14.1], [-6.54, 0.0, 14.1], [-2.18, 6.54, 15.64], [-6.54, 6.54, 15.64], [-4.36, 6.54, 17.18], [-4.36, 2.18, 17.18], [-4.36, 4.36, 18.73], [-4.36, 0.0, 18.73], [-2.18, 0.0, 20.27], [-6.54, 0.0, 20.27], [-2.18, 6.54, 21.81], [-6.54, 6.54, 21.81], [-4.36, 6.54, 23.35], [-4.36, 2.18, 23.35], [-4.36, 4.36, 24.89], [-4.36, 0.0, 24.89], [-2.18, 0.0, 26.43], [-6.54, 0.0, 26.43], [-2.06, 6.53, 27.6], [-6.5, 6.54, 27.93], [-4.12, 6.91, 29.0], [-4.66, 2.17, 30.24], [-6.46, 5.12, 31.39], [-3.43, 8.16, 31.3], [-6.45, 8.13, 31.06], [-3.47, 3.7, 42.79], [-4.92, 2.24, 42.36], [-3.47, 2.25, 41.28], [-4.92, 0.8, 40.63], [-3.47, 2.25, 39.03], [-4.92, 0.79, 38.41], [-3.47, 0.79, 37.39], [-4.92, 2.25, 36.77], [-3.48, 3.68, 35.15], [-4.92, 2.25, 34.46], [-3.46, 2.24, 33.46], [-4.92, 0.81, 32.84], [-3.47, 6.6, 42.79], [-4.92, 5.15, 42.36], [-3.47, 5.15, 41.28], [-4.92, 3.7, 40.63], [-3.47, 5.15, 39.03], [-4.92, 3.7, 38.41], [-3.47, 3.7, 37.39], [-4.92, 5.15, 36.78], [-3.48, 6.61, 35.17], [-4.92, 5.14, 34.53], [-3.47, 5.14, 33.59], [-4.92, 3.69, 32.83], [-3.47, 0.79, 42.79], [-4.92, 8.06, 42.36], [-3.47, 8.06, 41.28], [-4.92, 6.61, 40.63], [-3.47, 8.06, 39.03], [-4.92, 6.61, 38.41], [-3.47, 6.61, 37.39], [-4.92, 8.06, 36.78], [-3.48, 0.81, 35.14], [-4.92, 8.08, 34.52], [-3.47, 8.08, 33.54], [-4.93, 6.61, 32.93], [-0.57, 3.7, 42.79], [-2.02, 2.24, 42.36], [-0.56, 2.25, 41.28], [-2.02, 0.8, 40.63], [-0.56, 2.25, 39.03], [-2.02, 0.79, 38.41], [-0.56, 0.79, 37.39], [-2.02, 2.25, 36.77], [-0.57, 3.69, 35.17], [-2.03, 2.25, 34.51], [-0.56, 2.24, 33.57], [-1.99, 0.79, 32.89], [-0.57, 6.6, 42.79], [-2.02, 5.15, 42.36], [-0.56, 5.15, 41.28], [-2.02, 3.7, 40.63], [-0.56, 5.15, 39.03], [-2.02, 3.7, 38.41], [-0.56, 3.7, 37.39], [-2.02, 5.15, 36.78], [-0.57, 6.61, 35.19], [-2.02, 5.14, 34.54], [-0.56, 5.15, 33.58], [-1.98, 3.7, 32.91], [-0.57, 0.79, 42.79], [-2.02, 8.06, 42.36], [-0.56, 8.06, 41.28], [-2.02, 6.61, 40.63], [-0.56, 8.06, 39.03], [-2.02, 6.61, 38.41], [-0.56, 6.61, 37.39], [-2.02, 8.06, 36.78], [-0.57, 0.8, 35.17], [-2.03, 8.07, 34.53], [-0.57, 8.06, 33.58], [-2.03, 6.6, 32.95], [-6.38, 3.7, 42.79], [-7.83, 2.24, 42.36], [-6.38, 2.25, 41.28], [-7.83, 0.8, 40.63], [-6.38, 2.25, 39.03], [-7.83, 0.79, 38.41], [-6.38, 0.79, 37.39], [-7.83, 2.25, 36.78], [-6.36, 3.68, 35.14], [-7.82, 2.24, 34.51], [-6.39, 2.25, 33.45], [-7.86, 0.79, 32.91], [-6.38, 6.6, 42.79], [-7.83, 5.15, 42.36], [-6.38, 5.15, 41.28], [-7.83, 3.7, 40.63], [-6.38, 5.15, 39.03], [-7.83, 3.7, 38.41], [-6.38, 3.7, 37.39], [-7.83, 5.15, 36.78], [-6.36, 6.61, 35.18], [-7.83, 5.13, 34.56], [-6.38, 5.13, 33.57], [-7.86, 3.7, 32.9], [-6.38, 0.79, 42.79], [-7.83, 8.06, 42.36], [-6.38, 8.06, 41.28], [-7.83, 6.61, 40.63], [-6.38, 8.06, 39.03], [-7.83, 6.61, 38.41], [-6.38, 6.61, 37.39], [-7.83, 8.06, 36.78], [-6.36, 0.81, 35.15], [-7.83, 8.08, 34.56], [-6.38, 8.08, 33.57], [-7.82, 6.61, 33.01]], "relaxed_positions_A": [[-6.63, 4.36, 7.61], [-6.53, 2.81, 9.62], [-2.16, 1.56, 9.62], [-8.71, 2.18, 11.02], [-8.7, 6.56, 11.01], [-8.7, 0.01, 12.57], [-0.02, 4.37, 12.56], [-6.54, 4.36, 14.1], [-2.18, 4.36, 14.1], [-6.54, 2.18, 15.64], [-2.18, 2.18, 15.64], [-8.72, 2.18, 17.18], [-8.72, 6.54, 17.18], [-8.72, 0.0, 18.73], [-8.72, 4.36, 18.73], [-6.54, 4.36, 20.27], [-2.18, 4.36, 20.27], [-6.54, 2.18, 21.81], [-2.18, 2.18, 21.81], [-8.72, 2.18, 23.35], [-8.72, 6.54, 23.35], [-8.72, 0.0, 24.89], [0.0, 4.36, 24.89], [-6.54, 4.36, 26.43], [-2.18, 4.36, 26.43], [-6.55, 2.17, 28.21], [-2.34, 2.19, 28.4], [-0.56, 2.24, 30.98], [-0.09, 6.55, 29.15], [-0.63, 8.0, 31.34], [-0.46, 5.18, 31.36], [-3.34, 5.12, 31.11], [-2.28, 0.0, 7.61], [-2.17, 7.17, 9.62], [-6.52, 5.92, 9.62], [-4.35, 6.54, 11.02], [-4.34, 2.2, 11.01], [-4.34, 4.37, 12.57], [-4.38, 0.01, 12.56], [-2.18, 0.0, 14.1], [-6.54, 0.0, 14.1], [-2.18, 6.54, 15.64], [-6.54, 6.54, 15.64], [-4.36, 6.54, 17.18], [-4.36, 2.18, 17.18], [-4.36, 4.36, 18.73], [-4.36, 0.0, 18.73], [-2.18, 0.0, 20.27], [-6.54, 0.0, 20.27], [-2.18, 6.54, 21.81], [-6.54, 6.54, 21.81], [-4.36, 6.54, 23.35], [-4.36, 2.18, 23.35], [-4.36, 4.36, 24.89], [-4.36, 0.0, 24.89], [-2.18, 0.0, 26.43], [-6.54, 0.0, 26.43], [-2.15, 6.52, 27.67], [-6.55, 6.53, 27.86], [-4.25, 7.0, 29.02], [-4.73, 2.2, 30.36], [-6.44, 5.1, 31.36], [-3.4, 8.17, 31.3], [-6.47, 8.13, 31.11], [-3.45, 3.7, 42.84], [-4.9, 2.25, 42.41], [-3.45, 2.25, 41.33], [-4.9, 0.8, 40.68], [-3.45, 2.25, 39.08], [-4.9, 0.8, 38.46], [-3.45, 0.8, 37.44], [-4.9, 2.25, 36.8], [-3.46, 3.69, 35.18], [-4.9, 2.25, 34.49], [-3.44, 2.25, 33.5], [-4.91, 0.82, 32.86], [-3.45, 6.61, 42.84], [-4.9, 5.15, 42.41], [-3.45, 5.16, 41.33], [-4.9, 3.71, 40.68], [-3.45, 5.16, 39.08], [-4.9, 3.7, 38.46], [-3.45, 3.7, 37.44], [-4.9, 5.15, 36.81], [-3.46, 6.61, 35.2], [-4.9, 5.15, 34.54], [-3.45, 5.14, 33.59], [-4.89, 3.7, 32.85], [-3.45, 0.8, 42.84], [-4.9, 8.06, 42.41], [-3.45, 8.06, 41.33], [-4.9, 6.61, 40.68], [-3.45, 8.06, 39.08], [-4.9, 6.61, 38.46], [-3.45, 6.61, 37.44], [-4.9, 8.06, 36.81], [-3.47, 0.81, 35.17], [-4.9, 8.08, 34.54], [-3.46, 8.09, 33.55], [-4.91, 6.61, 32.95], [-0.55, 3.7, 42.84], [-2.0, 2.25, 42.41], [-0.55, 2.25, 41.33], [-2.0, 0.8, 40.68], [-0.54, 2.25, 39.08], [-2.0, 0.8, 38.46], [-0.55, 0.8, 37.44], [-2.0, 2.25, 36.82], [-0.54, 3.7, 35.21], [-2.01, 2.25, 34.55], [-0.54, 2.25, 33.6], [-1.97, 0.81, 32.94], [-0.55, 6.61, 42.84], [-2.0, 5.15, 42.41], [-0.55, 5.16, 41.33], [-2.0, 3.71, 40.68], [-0.54, 5.16, 39.08], [-2.0, 3.7, 38.46], [-0.55, 3.7, 37.44], [-2.0, 5.16, 36.82], [-0.55, 6.61, 35.21], [-2.0, 5.15, 34.57], [-0.54, 5.15, 33.6], [-1.96, 3.68, 32.96], [-0.55, 0.8, 42.84], [-2.0, 8.06, 42.41], [-0.55, 8.06, 41.33], [-2.0, 6.61, 40.68], [-0.54, 8.06, 39.08], [-2.0, 6.61, 38.46], [-0.55, 6.61, 37.44], [-2.0, 8.07, 36.82], [-0.55, 0.8, 35.2], [-2.01, 8.07, 34.56], [-0.56, 8.07, 33.59], [-2.01, 6.6, 32.97], [-6.36, 3.7, 42.84], [-7.81, 2.25, 42.41], [-6.36, 2.25, 41.33], [-7.81, 0.8, 40.68], [-6.36, 2.25, 39.08], [-7.81, 0.8, 38.46], [-6.36, 0.8, 37.44], [-7.81, 2.25, 36.82], [-6.34, 3.69, 35.18], [-7.8, 2.25, 34.56], [-6.37, 2.26, 33.49], [-7.85, 0.8, 32.95], [-6.36, 6.61, 42.84], [-7.81, 5.15, 42.41], [-6.36, 5.16, 41.33], [-7.81, 3.71, 40.68], [-6.36, 5.16, 39.08], [-7.81, 3.7, 38.46], [-6.36, 3.7, 37.44], [-7.81, 5.16, 36.82], [-6.35, 6.61, 35.21], [-7.8, 5.14, 34.57], [-6.35, 5.14, 33.57], [-7.83, 3.69, 32.95], [-6.36, 0.8, 42.84], [-7.81, 8.06, 42.41], [-6.36, 8.06, 41.33], [-7.81, 6.61, 40.68], [-6.36, 8.06, 39.08], [-7.81, 6.61, 38.46], [-6.36, 6.61, 37.44], [-7.81, 8.06, 36.82], [-6.34, 0.82, 35.18], [-7.81, 8.08, 34.58], [-6.36, 8.08, 33.59], [-7.8, 6.61, 33.02]], "largest_force_eV_per_A": 0.064}, "notes_on_the_results": {"warnings": ["Alone, the slab of AlSb has states deep in its gap, as a face that isn't fully reconstructed does. Its bare levels, the dipole and the work may therefore be far from a real surface's, and so may the line-up where the crystals hardly bond.", "The joined cell has rearranged, moving an atom of Al in AlSb by 2.2 Å, and another search could end elsewhere."]}, "run_times": ["structure search with the learned potential PET-MAD and D3 (172 atoms): 447 s on 16 vCPUs (AMD EPYC).", "r²SCAN+rVV10 potentials and edges of a bulk crystal in our DFT code (2 atoms): 8 s on 16 vCPUs (AMD EPYC).", "HSE06 band edges of a bulk crystal in our DFT code (2 atoms): 15 s on 16 vCPUs (AMD EPYC).", "r²SCAN+rVV10 relaxation of a slab in our DFT code, 7 runs (64 to 172 atoms): 54 to 719 s each on 16 vCPUs (AMD EPYC, Intel Xeon).", "r²SCAN+rVV10 single point of a slab in our DFT code, 7 runs (64 to 172 atoms): 113 to 509 s each on 16 vCPUs (Intel Xeon)."]}